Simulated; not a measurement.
{"formula": "Hf2Rh5AlB2", "space_group": "P4/mbm", "property": "orbital make-up of the electronic states", "method": {"name": "r²SCAN, with Löwdin's projections of the states", "program": "our DFT code", "known_error": "In our tests on 61 crystals, our DFT code and VASP agreed within 0.05 eV on a centre and 1 point on a share nine times in ten, but another choice of orbitals often changes a share by 10 to 60% of itself, and typically moves a centre by 0.1 eV, or by 0.3 for an early metal's d and 0.7 for a metal's p."}, "notes": ["Our DFT code projects the states on free atoms' orbitals, made orthogonal by Löwdin's method, and our own script averages over energy, so counts and shares are approximate.", "A shell's centre is the mean energy of the middle 80% of its filled states, over all its element's atoms, and its marks are the means around their 10% and 90% points. Its count includes its share of the bonds, so a formally empty shell has one too.", "Energies are from the Fermi level, and states are counted down to −12 eV, or −17 for Hf 5d, Al 3p and B 2p. A shell may have gaps between its marks, so its centre is a mean and needn't be a level. Weight in a distant band can pull a mark far out, and the centre too.", "Densities of states are of both spins, and are converged to about 5%, except beside narrow peaks and in dips. Those at the Fermi level are averaged over about 0.1 eV, so beside a steep edge they take in its tail.", "The rest of the states lies in shells that aren't named, such as most elements' outer s, or in no orbital, as between the atoms. Most metals' empty p shells aren't projected on, so their neighbours' counts and shares take in part of that weight.", "These states are calculated without spin–orbit coupling, which would split Hf 5d."], "structure": {"cell": {"a": 9.128, "c": 3.19}, "sites": [["Hf", "4g", 0.176, 0.676, 0], ["Rh", "2c", 0, 0.5, 0.5], ["Rh", "8j", 0.0706, 0.2167, 0.5], ["Al", "2a", 0, 0, 0], ["B", "4g", 0.377, 0.877, 0]], "relaxed_in": "r²SCAN", "starting_structure": "a guess, made by putting other elements into a known structure and scaling its cell"}, "values": {"filled_shells": {"Hf 5d": {"electrons_per_atom": 2.8, "centre_eV": -3.78, "lower_mark_eV": -7.1, "upper_mark_eV": -1.1}, "Rh 4d": {"electrons_per_atom": 8.2, "centre_eV": -3.81, "lower_mark_eV": -6.2, "upper_mark_eV": -1.8}, "Al 3p": {"electrons_per_atom": 2.2, "centre_eV": -4.0, "lower_mark_eV": -7.0, "upper_mark_eV": -1.4}, "B 2p": {"electrons_per_atom": 2.5, "centre_eV": -5.02, "lower_mark_eV": -7.1, "upper_mark_eV": -1.8}}, "states_at_the_fermi_level_per_eV_per_atom": 0.4, "mean_states_per_eV_per_atom_in_ranges_from_the_fermi_level": {"−1.5 to 0 eV": 0.29, "−0.3 to 0 eV": 0.26, "0 to 0.3 eV": 0.43, "0 to 1.5 eV": 0.7}, "shares_at_the_fermi_level_percent": {"Rh 4d": 47, "Hf 5d": 31, "B 2p": 8, "Al 3p": 3, "the rest": 10}, "states_at_the_fermi_level_per_eV_per_atom_of_its_element": {"Hf 5d": 0.62, "Rh 4d": 0.38, "Al 3p": 0.14, "B 2p": 0.15}}, "ground_state": {"method": "r²SCAN", "program": "our DFT code", "energy_above_hull_meV_per_atom": 51, "magnetic_order": "none"}, "notes_on_the_results": {"notes": ["Within 1.5 eV of the Fermi level the density of states, per eV and atom and averaged over about 0.1 eV, is highest (0.94) at +1.15 eV. It stays above half of that from +0.28 to +1.43 eV. Within 1.5 eV of the Fermi level it is lowest (0.17) at −0.35 eV."]}, "run_times": {"this_property": ["Our DFT code, r²SCAN single point with density of states (20 atoms, 176 k-points, 1,344-point k-mesh for the density of states): 81 s on 16 vCPUs (Intel Xeon)."]}}